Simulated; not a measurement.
{"property": "nucleation of a metal on a surface: a small cluster", "metal": "Fe", "atoms": 3, "substrate": "monolayer 1T-SnS₂", "series": ["Fe clusters on monolayer 1T-SnS₂, by the number of atoms", "Clusters of 3 atoms on monolayer 1T-SnS₂, by the metal", "Clusters of 3 Fe atoms, by the substrate"], "slab": "It's one free-standing layer. Its cell has 48 atoms.", "method": "Plane-wave PAW DFT in our DFT code, with a dipole correction, a 2×2 k-mesh and 0.03 eV of Gaussian smearing, from which the energies are extrapolated to none. r²SCAN+rVV10 (cutoff 510 eV) chose the structures. PBEsol (420 eV) and rev-vdW-DF2 (420 eV) relaxed those again wherever they give a value, with no wider search. Each of these has its own lattice constant. In our DFT code each final energy had a search for lower electronic states with collinear spins, which doesn't try every magnetic order. There is no spin–orbit, zero-point or thermal term, and no vibrations were calculated. The free atom is in each method's lowest state, which needn't be the real atom's.", "search": "The learned potentials PET-MAD-S v1.6.0 and PET-OMat-S v1.0.0 (with D3) and a third one relaxed 530 random, grown and altered starts, and any that split or came within 4.3 Å of its periodic image was dropped. r²SCAN+rVV10 at 450 eV on a 1×1 k-mesh shifted off Γ began to relax 8 of their low structures, and went on with 2, of which 1 had the full settings. A potential also chose some of the relaxations' steps, but every structure here ends on DFT's own forces (at most 0.06 eV/Å, or 0.08 in the other relaxed methods).", "definitions": "On the learned potentials most of this metal's clusters break bonds of this surface, so flat and heaped ones aren't compared. The energies are of the lowest structure that was met by relaxing clusters onto the surface, and include any reaction, so the binding against free atoms is only a lower bound. A positive binding is a gain.", "known_errors": "This method missed our own marks against measurements. In r²SCAN+rVV10, dimers' binding on metals had a median error of 47% (0.09 eV; always guessing the measured median gives 34%), too strong in 6 of 14, with the right sign in 10 of 11 changes over 0.1 eV. Lone atoms' binding, nearly all on metals, had a median error of 26% (0.53 eV; always guessing the measured median gives 15%), too strong in 21 of 26, with the right sign in 48 of 62 changes over 0.1 eV. Whether the flat cluster of six is the lower gave the observed wetting in 50 of 59 pairs, and wrongly said 'wets' in 9 and 'does not wet' in 0, while guessing that metals alone are wetted gets 50. No nitride, silica or passivated face was among these. A search of twice the effort from another seed, on 5 random pairs of this sort, ended over 0.1 eV lower for 3 of 10 structures and as much higher for 1 (by at most 0.6 eV, or 4% of that one's binding against free atoms).", "doubts": ["Some of these results are doubtful; see the notes after them."], "energies_eV": {"binding per atom, against lone adatoms": {"r²SCAN+rVV10": 0.62, "PBEsol": 0.52, "rev-vdW-DF2": 0.48}, "energy per atom over the bulk metal": {"r²SCAN+rVV10": 0.57, "PBEsol": 0.45, "rev-vdW-DF2": 0.4}, "binding per atom, against free atoms": {"r²SCAN+rVV10": 4.32, "PBEsol": 5.21, "rev-vdW-DF2": 4.64}}, "agreement_on_the_sign": {"binding per atom, against lone adatoms": "all 3 methods agree"}, "structures_in_r²SCAN+rVV10": {"surface_cell_ang": [[14.62, 0.0], [7.31, 12.66]], "lowest": {"shape": "planar", "distances_between_neighbours_ang": [2.45, 2.45], "each_atom's_nearest_in_the_slab_ang": ["S 2.34, S 2.34, Sn 2.45, S 2.46, Sn 2.56, Sn 2.56", "S 2.22, S 2.23, S 2.24", "S 2.22, S 2.23, S 2.24"], "heights_over_the_clean_slab's_highest_atom_but_H_ang": [-0.8, 0.13, 0.13], "slab_bonds_parted": {"S–Sn": 7}, "largest_move_of_a_slab_atom_but_H_ang": 1.7, "bader_charge_e": 1.99, "atoms'_Hirshfeld_moments_muB": [0.0, 3.1, -3.1], "moment_of_the_cell_muB": 0.0, "highest_filled_and_lowest_empty_level_on_the_mesh_from_the_vacuum_eV": [-5.69, -5.01], "binding_within_the_cluster_lifted_off_and_frozen_eV": 3.14, "binding_of_that_frozen_cluster_to_the_slab_eV": 9.81, "distance_to_its_periodic_image_ang": 10.7, "atoms_from_its_middle_ang": ["Fe -0.65 0.37 -0.62", "Fe 1.31 1.52 0.31", "Fe -0.66 -1.89 0.31"], "nearest_slab_atoms_ang": ["S -0.70 2.44 0.46", "S -2.47 -0.61 0.46", "S -0.60 -4.12 0.40", "S 3.26 2.58 0.40", "S 1.23 -0.71 0.55", "Sn -2.57 1.49 -1.65", "Sn -0.64 -1.40 -2.47", "Sn 0.89 1.26 -2.47"]}}, "lone_adatom": {"binding_against_the_free_atom_eV": {"r²SCAN+rVV10": 3.7, "PBEsol": 4.68, "rev-vdW-DF2": 4.15}, "in_r²SCAN+rVV10": {"each_atom's_nearest_in_the_slab_ang": ["S 2.21, S 2.21, S 2.21, Sn 2.43"], "heights_over_the_clean_slab's_highest_atom_but_H_ang": [0.26], "largest_move_of_a_slab_atom_but_H_ang": 0.7, "bader_charge_e": 0.67, "atoms'_Hirshfeld_moments_muB": [2.2], "moment_of_the_cell_muB": 2.0, "highest_filled_and_lowest_empty_level_on_the_mesh_from_the_vacuum_eV": [-5.37, -5.09]}}, "free_atom's_unpaired_electrons": {"r²SCAN+rVV10": 4.0, "PBEsol": 4.0, "rev-vdW-DF2": 4.0, "HSE06+D3(BJ)": 4.0, "r²SCAN+rVV10 in VASP": 4.0}, "bulk_metal_cohesive_energy_eV": {"r²SCAN+rVV10": 4.88, "PBEsol": 5.66, "rev-vdW-DF2": 5.03}, "clean_slab_in_r²SCAN+rVV10": {"band_edges_from_the_vacuum_on_a_3x3_mesh_through_Gamma_eV": [-7.12, -5.16]}, "other_runs": "Those of the lone adatom, the clean slab and the other references are in this pair's record of two atoms, and each smaller cluster's in its own.", "notes_on_the_results": {"doubts": ["An atom of the lowest cluster of 2 lies 0.7 Å below the slab's highest atom but H, and so in the surface or a hollow of it.", "An atom of the lowest cluster lies 0.8 Å below the slab's highest atom but H, and so in the surface or a hollow of it.", "On the learned potentials, bonds of the slab parted under 55% of the clusters of four that were let down on it. Such structures are many, so a lower one may well have been missed, for the lone adatom too."]}, "run_times": ["relaxations with a learned potential, and not DFT, 2 runs (51 atoms): 3 to 27 s each on one shared H100.", "search for a cluster's structures on the learned potential PET-MAD-S v1.6.0 (51 atoms): 321 s on 8 vCPUs (Intel Xeon).", "search for a cluster's structures on the learned potential PET-OMat-S v1.0.0 (51 atoms): 380 s on 8 vCPUs (AMD EPYC).", "r²SCAN+rVV10 points of a first look at a cluster, in our DFT code, 4 runs (51 atoms): 11 to 12 s each on one H100.", "r²SCAN+rVV10 points of a first look at a cluster (first steps chosen on PET-OMat-S v1.0.0, corrected to them), in our DFT code, 3 runs (51 atoms): 17 to 21 s each on one H100.", "r²SCAN+rVV10 points of a first look at a cluster (first steps chosen on PET-MAD-S v1.6.0, corrected to them), in our DFT code (51 atoms): 18 s on one H100.", "r²SCAN+rVV10 points that relax a cluster (first steps chosen on PET-OMat-S v1.0.0, corrected to them), in our DFT code (51 atoms): 22 s on one H100.", "r²SCAN+rVV10 points that relax a cluster (first steps chosen on PET-MAD-S v1.6.0, corrected to them), in our DFT code (51 atoms): 20 s on one H100.", "r²SCAN+rVV10 points that relax a cluster, with the search for lower states (first steps chosen on PET-OMat-S v1.0.0, corrected to them), in our DFT code (51 atoms): 63 s on one H100.", "PBEsol points that relax a cluster, with the search for lower states (first steps chosen on PET-OMat-S v1.0.0, corrected to them), in our DFT code (51 atoms): 26 s on one H100.", "rev-vdW-DF2 points that relax a cluster, with the search for lower states (first steps chosen on PET-OMat-S v1.0.0, corrected to them), in our DFT code (51 atoms): 28 s on one H100.", "r²SCAN+rVV10 single points of a cluster lifted off its slab, with the search for lower states, in our DFT code (3 atoms): 25 s on one H100."]}